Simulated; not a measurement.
{"reaction": "VOCl3 + AlH(CH3)2 → VH(O)Cl2 + Al(CH3)2Cl", "what": "Exchange of ligands in the gas: Cl on V changes places with H on the Al of AlH(CH3)2.", "about": "One reaction of two uncharged molecules in the gas. The first is a precursor for atomic layer or chemical vapour deposition, a fragment of one or the product of its earlier exchanges, and the other a co-reactant, etchant, by-product or radical that it may meet. Such reactions run where doses overlap, and are only analogues of those on a surface. The reaction was listed by rule, so the same pair may react faster in another way, and its molecules may never have been made. Each is taken as a monomer, though some, such as BH3 and many of Al's, dimerise. Formulas show which atoms are joined, and no multiple bonds.", "method": {"program": "PySCF 2.15.1, in Gaussian basis sets with density fitting. Elements beyond Kr have scalar-relativistic core potentials, and lighter ones no relativity.", "search": "The learned potential OrbMol-v2 searched each molecule's shapes, conformers and spins. It sought the path from random guesses with the bonds half made, and by drawing the free molecules together, and followed each saddle down on both sides. Isomers of one complex are taken to interconvert freely.", "structures": "The lowest few forms of each molecule and the lowest path's saddles were relaxed in ωB97X-D3(BJ), in def2-TZVP with def2-SVP on C and H. So were that path's intermediates, and the reactants' complex and the deepest one where the potential binds them by over 34 kJ/mol, in one whole spin. That functional also gave the harmonic vibrations (by finite differences), the dipoles, the Mayer bond orders and the Hirshfeld charges, whose free atoms are spherical, spin-restricted Hartree–Fock ones.", "energies": "Single points on those structures in def2-TZVPD, with no counterpoise correction. ωB97M-V is the main method, and each molecule has the spin that is lowest in it. Open shells are unrestricted, and so is a singlet saddle, pair's complex or molecule with a partly filled d shell, where ωB97X-D3(BJ) finds that lower. Those states were tested for stability only in that functional, from which the others start. The d⁰ molecules of Cr, Ru and Os were tested too, unless a doubt says otherwise, but are taken as open shells only where all four functionals prefer that by 8 kJ/mol or more, since exact exchange favours it. Other singlet molecules are restricted and untested. r²SCAN has no exact exchange, and usually puts barriers too low. Spin–orbit coupling is left out, but for the levels of free O, OH and halogen atoms, which are from separate first-order PBE0 runs in our DFT code.", "CCSD(T)": "On restricted Hartree–Fock orbitals with a frozen core, in def2-TZVPP, plus MP2's change on going to def2-QZVPP. It isn't extrapolated to a complete basis. Transition metals' outer s and p shells, and the d shells of Ga to Br and In to I, are correlated in these valence bases with no counterpoise correction, which overbinds their saddles and complexes (by up to 26 kJ/mol, or 39%, in a few tests in MP2).", "thermal_terms": "Ideal gases at 1 bar, of rigid rotors with unscaled harmonic vibrations, each in one conformer. The entropy of modes under about 100 cm⁻¹ is damped by Grimme's formula. All the methods share these terms.", "rates": "Transition-state theory from the free reactants over each saddle, with Eckart's tunnelling. That is in series with their meeting, as hard spheres 5 Å across, and with the products' parting, by detailed balance with such a meeting (or for a single product, with its falling apart at kT/h). They're forward rates, in the limit of high pressure, with any complex in a steady state. An error of 10 kJ/mol changes one eightfold at 300 °C. The shared entropies' error can be tenfold too, and isn't in the spread."}, "known_errors": ["Against measurements on small molecules, ωB97M-V missed three of our five marks. Its reaction enthalpies are off by 7 kJ/mol on average (8%) in 27 cases with no transition metal, which passed, and by 20 (24%) in 14 with one, which missed. Its 16 rates of abstraction are off threefold on average, which passed. Its 12 other rates are off twentyfold, and their changes between like cases by 106%, which missed. The worst are its only two of transition metals: Ti(NMe2)4 with NH3 is ten million times too slow, for no known reason, and Fe(CO)4 with H2, which changes spin, 20,000 times too fast. Its 20 activation energies are off by 7 kJ/mol (42%), which missed. In that order CCSD(T), which lacks that Ti case, is off by 6%, 16%, elevenfold, eightfold and 21%. Four more cases have no calculated rate. Nearly all the rates are of silanes and germanes, and none is of Mo, W, Ru, Rh or Ir, nor of an exchange between centres, a silylation, an addition to an oxo or a transfer of O.", "In 47 random cases with a rate, most of them small, a separate search from other random starts gave one over ten times higher in 1 (2%), by 300,000 times, and over ten times lower in 2.", "DFT refines only the potential's lowest saddle for a stage, unless that fails. "], "molecules": {"VOCl3": {"spin": "singlet", "reacting_bonds": ["V–Cl 2.12 Å, order 1.12"], "charges_e": ["V +0.45"], "dipole_D": 0.34, "symmetry_number": 3}, "AlH(CH3)2": {"spin": "singlet", "reacting_bonds": ["Al–H 1.59 Å, order 0.94"], "charges_e": ["Al +0.55"], "dipole_D": 0.75, "symmetry_number": 2}, "VH(O)Cl2": {"spin": "singlet", "reacting_bonds": ["V–H 1.59 Å, order 0.93"], "charges_e": ["V +0.46"], "dipole_D": 0.63, "symmetry_number": 1}, "Al(CH3)2Cl": {"spin": "singlet", "reacting_bonds": ["Al–Cl 2.11 Å, order 1.14"], "charges_e": ["Al +0.58"], "dipole_D": 2.18, "symmetry_number": 2}}, "reaction_enthalpy_at_298_K_kJ_mol": {"ωB97M-V": -53.2, "PW6B95-D3(BJ)": -38.5, "PBE0-D3(BJ)": -36.9, "r²SCAN-D4": -25.5, "CCSD(T)": -41.8, "range": "27.7 kJ/mol, 71% of their mean size", "signs": "agree"}, "of_which_zero_point_kJ_mol": 1.7, "reaction_entropy_at_298_K_J_mol_K": 15.1, "ωB97M-V_reaction_free_energy_at_1_bar_kJ_mol": {"100 °C": -58.8, "200 °C": -60.3, "300 °C": -61.7, "400 °C": -63.1}, "paths": [{"whole_spin": "singlet", "tries": 128, "path": "The lowest that one search found. A lower one may exist.", "another_search": "Those tries were in two searches, of which the other gave a path that DFT didn't confirm whole.", "stages": [{"no_barrier": "On the potential the free reactants can fall together into the products' complex with no barrier. ωB97X-D3(BJ) single points at 21 places on that approach, from +3 to -156 kJ/mol over those molecules in their lowest spins, show none over 4 kJ/mol, though one between two of them wouldn't show, and that functional and basis tend to bind more than ωB97M-V does."}], "lowest_complexes_found": [{"what": "the products' complex", "enthalpy_over_the_free_reactants_at_298_K_kJ_mol": {"ωB97M-V": -135.7, "PW6B95-D3(BJ)": -132.7, "PBE0-D3(BJ)": -129.8, "r²SCAN-D4": -122.1, "range": "13.6 kJ/mol, 10% of their mean size", "signs": "agree"}, "entropy_at_298_K_J_mol_K": -171.3, "parting": ["V–Cl 2.38 Å, order 0.71", "Al–H 3.40 Å, order 0.00"], "forming": ["V–H 1.57 Å, order 0.91", "Al–Cl 2.32 Å, order 0.54"], "other_bonds_between_the_two": ["O–Al 1.90 Å, order 0.57"], "charge_on_the_first_reactants_atoms_e": -0.14}, {"what": "an intermediate with both the old and the new bonds, off the path that was found", "enthalpy_over_the_free_reactants_at_298_K_kJ_mol": {"ωB97M-V": -102.4, "PW6B95-D3(BJ)": -106.0, "PBE0-D3(BJ)": -107.2, "r²SCAN-D4": -101.5, "range": "5.7 kJ/mol, 5% of their mean size", "signs": "agree"}, "entropy_at_298_K_J_mol_K": -166.9, "parting": ["V–Cl 2.39 Å, order 0.63", "Al–H 1.75 Å, order 0.32"], "forming": ["V–H 1.69 Å, order 0.62", "Al–Cl 2.24 Å, order 0.66"], "other_bonds_between_the_two": ["V–Al 2.97 Å, order 0.22"], "charge_on_the_first_reactants_atoms_e": -0.08}, {"what": "the reactants' complex", "enthalpy_over_the_free_reactants_at_298_K_kJ_mol": {"ωB97M-V": -74.7, "PW6B95-D3(BJ)": -85.9, "PBE0-D3(BJ)": -84.8, "r²SCAN-D4": -87.0, "range": "12.3 kJ/mol, 15% of their mean size", "signs": "agree"}, "entropy_at_298_K_J_mol_K": -175.0, "parting": ["V–Cl 2.17 Å, order 1.14", "Al–H 1.84 Å, order 0.29"], "forming": ["V–H 1.70 Å, order 0.63", "Al–Cl 3.57 Å, order 0.00"], "other_bonds_between_the_two": ["V–Al 2.70 Å, order 0.26", "O–Al 1.91 Å, order 0.56"], "charge_on_the_first_reactants_atoms_e": -0.16}]}], "rates": {"no_saddle": "The methods enter only by the reaction's free energy, so their agreement says nothing of the rate's error.", "°C": [100, 200, 300, 400], "log10_rate_constant_cm3_per_molecule_and_s": {"hard spheres": [-9.5, -9.4, -9.4, -9.3]}, "ωB97M-V_log10_chance_per_collision": [0.0, 0.0, 0.0, 0.0], "ωB97M-V_limited_at_300_°C_by": "the reactants' meeting, so this is only a ceiling, and the need to line up can make the real rate far lower"}, "run_times": ["search over shapes, conformers and spins, with the learned potential OrbMol-v2, 4 runs (5 to 10 atoms): 15 to 28 s each on 4 vCPUs (AMD EPYC, Intel Xeon).", "ωB97X-D3(BJ) relaxations and vibrations, and single points in four functionals, in PySCF, 2 runs (5 atoms): 93 to 162 s each on 8 vCPUs (AMD EPYC).", "ωB97X-D3(BJ) relaxations and vibrations, and single points in four functionals, in PySCF, 2 runs (10 atoms): 106 to 141 s each on 4 vCPUs (AMD EPYC).", "search for a reaction's path, with the learned potential OrbMol-v2, 2 runs (15 atoms): 363 to 572 s each on 16 vCPUs (AMD EPYC, Intel Xeon).", "ωB97X-D3(BJ) saddle search and vibrations, and single points in four functionals, in PySCF, 2 runs (15 atoms): 1,229 to 9,019 s each on 8 vCPUs (AMD EPYC).", "ωB97X-D3(BJ) relaxation of a complex, its vibrations, and single points in four functionals, in PySCF, 5 runs (15 atoms): 1,328 to 1,659 s each on 8 vCPUs (AMD EPYC, Intel Xeon).", "CCSD(T) in a triple-zeta basis, and MP2 in that and a quadruple-zeta one, in PySCF (15 atoms): 5,903 s on 32 vCPUs (Intel Xeon).", "ωB97X-D3(BJ) single points along a path, in PySCF (15 atoms): 533 s on 8 vCPUs (AMD EPYC).", "CCSD(T) in a triple-zeta basis, and MP2 in that and a quadruple-zeta one, in PySCF, 3 runs (5 to 10 atoms): 167 to 396 s each on 8 vCPUs (AMD EPYC).", "CCSD(T) in a triple-zeta basis, and MP2 in that and a quadruple-zeta one, in PySCF (10 atoms): 158 s on 4 vCPUs (AMD EPYC)."]}